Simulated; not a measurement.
{"formula": "RaCm2F8", "space_group": "C2/m", "property": "effective masses", "method": {"name": "r²SCAN without spin–orbit coupling or phonons, as the bare bands' conductivity masses, averaged over each edge's carriers at 300 K", "program": "The DFT code and BoltzTraP2 26.3.1"}, "notes": ["A carrier's mass is the harmonic mean over directions.", "The distance to the next band is the least at one k-point, among the states within 0.1 eV of the edge.", "The moments are held in their order, which a real crystal may have lost at 300 K. Another order, even of nearly the same energy, can halve or double a heavy mass.", "Values are capped at 50 mₑ. A heavier mass is only rough, and the interpolation's noise can make it far too light.", "In reality an actinide's 5f bands are much changed by spin–orbit coupling and by correlation, which are left out, so the figures for any edge that is made of them are only a rough guide.", "The remaining notes are on the crystal's structure and ground state.", "Nearly all the compounds of Cm and Ra from which the hull is built are copies of like elements' compounds, so a missing competing phase is likelier than usual.", "The gap of a halide in r²SCAN is typically 25 to 35% too narrow, by our tests.", "With spin–orbit coupling a gap in r²SCAN is usually too narrow, so it needn't be nearer the real one than the gap without.", "r²SCAN can choose the wrong magnetic order, or give one to a crystal that really has none."], "caution": "Some of these results are doubtful; see the notes after them.", "values": {"electron_mass_mₑ": "over 50", "electron_masses_by_direction_mₑ": {"at 2° from the normal to the ab plane": "over 50", "at 2° from a": "over 50", "along b": "over 50"}, "electron_density_of_states_mass_mₑ": "over 50", "distance_to_the_next_conduction_band_of_its_spin_eV": 0.0, "hole_mass_mₑ": 30, "hole_masses_by_direction_mₑ": {"at 3° from a": 12, "along b": "over 50", "at 3° from the normal to the ab plane": "over 50"}, "hole_density_of_states_mass_mₑ": 18, "effective_density_of_valence_states_at_300_K_per_cm3": 2e+21, "distance_to_the_next_valence_band_of_its_spin_eV": 0.0}, "structure": {"cell": {"a": 7.254, "b": 10.93, "c": 4.417, "beta": 100.07}, "sites": [["Ra", "2a", 0, 0, 0], ["Cm", "4h", 0, 0.324, 0.5], ["F", "4g", 0, 0.2556, 0], ["F", "4i", 0.3887, 0, 0.2175], ["F", "8j", 0.1859, 0.139, 0.5597]], "relaxed_in": "r²SCAN", "starting_structure": "a guess, made by putting other elements into another crystal's structure, with its cell estimated from like compounds, by learned potentials and a fit to DFT's volumes"}, "ground_state": {"method": "r²SCAN", "program": "dft", "energy_above_hull_meV_per_atom": 8, "magnetic_order": "antiferromagnetic"}, "notes_on_the_results": {"notes": ["Electrons: 210 mₑ at 2° from the normal to the ab plane, 530 at 2° from a and 600 along b, with a harmonic mean of 360. Their density-of-states mass, with all bands and valleys, is 52 mₑ. At the edge's own wavevector, the next band of its spin lies 0.02 eV higher. Among the states within 0.1 eV of the edge, that vertical distance falls to zero.", "Holes: 11.5 mₑ at 3° from a, 95 along b and 250 at 3° from the normal to the ab plane, with a harmonic mean of 29.6. Their density-of-states mass, with all bands and valleys, is 18.2 mₑ. At the edge's own wavevector, the next band of its spin lies 0.03 eV lower. Among the states within 0.1 eV of the edge, that vertical distance falls to zero.", "HSE06 puts a band edge in another valley, so the masses may differ from these.", "The magnetic cell is twice as large as the crystal's primitive cell. That folds the bands, so the next band can be the same one, brought from another wavevector.", "The interpolation failed our checks on a uniform k-mesh of 160 points, so these masses are from one of 486, with any finer points near the band edges."], "on_the_method": {"known_error": "We have no test on magnets or on bands as narrow as its electrons' and holes', whose masses depend strongly on the functional, and whose real carriers often hop as small polarons."}}, "run_times": {"this_property": ["r²SCAN single point with band energies, 12 runs (22 atoms, 120 k-points, spin-polarised): from 94 s (bands at 53 k-points) to 3.5 min (bands at 160 k-points) on 16 vCPUs (Intel Xeon), summing to 27 min.", "BoltzTraP2, band interpolation and Boltzmann transport, 2 runs (22 atoms, 56 bands): 12 s (217 irreducible k-points) and 13 s (135 irreducible k-points) on 4 vCPUs (AMD EPYC).", "Together these used 7.3 vCPU-hours."]}}